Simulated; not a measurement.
{"property": "local vibrational modes of a defect", "host": "Hf₀.₅Zr₀.₅O₂ in hafnia's polar orthorhombic form, with Hf and Zr in alternate (001) planes", "formula": "HfZrO4", "defect": "N on a site of O", "symbol": "N_O", "charge": "-1", "space_group_of_the_host": "Pc", "series": ["Local modes of an atom on a site of O in Hf₀.₅Zr₀.₅O₂ in hafnia's polar orthorhombic form, with Hf and Zr in alternate (001) planes", "Local modes of N_O in Hf₀.₅Zr₀.₅O₂ in hafnia's polar orthorhombic form, with Hf and Zr in alternate (001) planes, by charge", "Local modes of N_O(-1) across hosts"], "method": "Every value is calculated by DFT, and not measured, in the plane-wave PAW program VASP 6.6.1, and is in the meta-GGA r²SCAN unless it's under another method's name. The cell has 96 sites, on the lattice of r²SCAN in our DFT code, with one mean-value k-point, a cutoff of 500 eV and the PAW files Hf_sv_GW, N_GW_new, O_GW_new and Zr_sv_GW. Its charge has a uniform background, and its forces no correction for that. Each run began with a rough one in PBEsol, from neutral atoms, whose mismatch in charge can set off a BRMIX warning there. The form and spin that it starts from were the lowest at this charge in HSE06, in a search of many sites, shapes and spins in our DFT code, on an earlier build, in which this charge is stable for some Fermi levels. That leaves out states whose carrier spreads into the host's bands. Such a search misses a lower form in about 4% of cases. r²SCAN relaxed that start, and moved the light atom (N#1) by ±0.02 Å along three axes. The other force constants began as the perfect supercell's in r²SCAN, with guessed springs for new bonds. Those that a local mode needs were then calculated, by further moves along it, until at least 95% of it lay along calculated moves. That analysis is by our own code. To compare methods, the screened hybrid HSE06 and the GGAs PBEsol and RPBE were each set to relax the defect in that cell, and to move one light atom there along its stiffest axis. All keep that one lattice. Each method's own would change its values. There is no dispersion term, spin–orbit coupling, temperature or zero-point expansion of the lattice.", "lab_check": "For modes of heavier atoms, r²SCAN passed a check against 45 measured lines in semiconductors, with none in an oxide. It found no mode for one. Its harmonic values of the rest were 2.0% off on average and 9% at worst, and its changes between defects in one host were 8% off, with the right sign in 269 of the 270 that were over 3%. HSE06 was about 2% off, and PBEsol and RPBE 3 to 4% too low. Over both H and heavier atoms, 45 isotope shifts were 4.6% off. Most of the measured lines were read in abstracts, reviews and tables, and no mode in a gap of the host's bands was among them.", "known_error": "In 95 defects in oxides, nitrides and other crystals with wide gaps, a cell of about twice this size changed local modes by 0.5% on average and 2.6% at most, but for one that relaxed otherwise. A 2×2×2 k-mesh changed those of about 120 defects by 0.2% on average and 3% at most. Harder PAW files at 950 eV changed 115 defects' modes by 0.5% on average and 7% at most. Moving every atom changed three defects' by at most 0.2%. A mode near a band's edge can count as local in one cell and not in another, and one can be missed if it's weakly localised, above all in a gap, or if it lies mostly on a displaced neighbour. Under 1,000 cm⁻¹ HSE06's values, which come from its forces, are now and then rough. ", "definitions": "A local mode here lies outside the perfect crystal's phonon bands (over 1% above their top, or in a gap and 2.5% clear of them), and has at least 30% of its kinetic energy on the light atoms and their neighbours. The defect's other atoms may have modes of their own, which are given apart, and only where they were calculated and lie over 2% above the bands. The point group is that of the atoms within about 3 Å of the defect, to 0.05 Å. Modes that it makes degenerate are given as one, at their mean, since the cell's shape and its k-points can split them, and can lower the point group too. Wavenumbers are harmonic unless they're called anharmonic, and are for each element's commonest isotope. Whether a mode shows in infrared absorption or Raman scattering isn't calculated. A light atom's force constants and own wavenumbers are with every other atom held, along its three principal axes, and aren't lines of a spectrum. Its quartiles are those of the wavenumbers among which its kinetic energy along that axis is shared once all atoms move. Inside the host's bands these are rough, since they rest mostly on the perfect crystal's force constants, and are no sharp lines. A small v is a vacancy.", "structure_in_r²SCAN": {"shape": "One N lies on a 4-fold site of O, with 2 Hf at 2.09 to 2.17 Å, 2 Zr at 2.11 to 2.17 Å and 4 O at 2.57 to 2.69 Å.", "point_group": "C1", "atoms_Å": {"N#1": "0.000 0.000 0.000", "Hf#2": "1.381 -0.948 -1.246", "Zr#3": "1.050 1.333 1.246", "Zr#4": "-1.512 -0.946 1.231", "Hf#5": "-1.183 1.319 -1.249", "O#6": "-0.708 2.408 0.537", "O#7": "-0.154 0.005 -2.581", "O#8": "-0.164 -0.003 2.597"}, "largest_force_left_eV/Å": 0.005}, "electrons_in_r²SCAN": {"net_spin_μB": 0, "least_gap_within_one_spin_at_the_k_point_eV": 4.22, "energies_of_other_net_spins_above_it_unrelaxed_eV": {"2 μB": 4.33}}, "top_of_the_host's_phonon_bands_in_r²SCAN": "784 cm⁻¹, from the force constants of a perfect cell of 144 sites. Those lack the long-range field of the longest longitudinal optical waves, which may lie higher, or in a gap. Without that field a gap among the optical bands can also close, and a mode in it then isn't listed.", "local_modes": "In r²SCAN none was found about N#1, whose motion is shared among the host's own modes, or only weakly localised.", "light_atoms_in_r²SCAN": [{"atom": "N#1", "neighbours_Å": {"Hf#2": 2.088, "Zr#3": 2.105, "Zr#4": 2.167, "Hf#5": 2.168, "O#6": 2.566, "O#7": 2.586, "O#8": 2.602}, "principal_axes": [{"axis": "-0.56 0.39 0.73", "force_constant_eV/Å²": 23.9, "own_wavenumber_cm⁻¹": 682, "quartiles_cm⁻¹": [590, 770, 770]}, {"axis": "0.78 -0.05 0.63", "force_constant_eV/Å²": 18.3, "own_wavenumber_cm⁻¹": 597, "quartiles_cm⁻¹": [490, 600, 710]}, {"axis": "-0.28 -0.92 0.27", "force_constant_eV/Å²": 15.1, "own_wavenumber_cm⁻¹": 541, "quartiles_cm⁻¹": [450, 510, 610]}]}], "own_wavenumber_of_N#1_along_its_stiffest_axis": {"by_method_cm⁻¹": {"r²SCAN": 682, "HSE06": 681, "PBEsol": 661, "RPBE": 675}, "methods'_range_as_%_of_their_mean": 3.1}, "bonds_by_method_Å": {"mean from N#1 to Hf#2 and Hf#5": {"r²SCAN": 2.128, "HSE06": 2.123, "PBEsol": 2.131, "RPBE": 2.13}}, "host_crystal": {"primitive_cell_Å": ["0.0000 5.0511 0.0000", "-0.0077 0.0000 5.0781", "5.2654 0.0000 -0.0080"], "supercell_matrices": {"96 sites": [[0, 0, 2], [1, 2, 0], [-2, 0, 1]]}}, "run_times": ["r²SCAN relaxation, force constants and local modes, in VASP, in the small cell (96 atoms): 2,355 s on 16 vCPUs (AMD EPYC).", "HSE06 relaxation and displacements, in VASP, in the small cell (96 atoms): 5,776 s on 32 vCPUs (AMD EPYC).", "PBEsol relaxation and displacements, in VASP, in the small cell (96 atoms): 570 s on 16 vCPUs (AMD EPYC).", "RPBE relaxation and displacements, in VASP, in the small cell (96 atoms): 604 s on 16 vCPUs (Intel Xeon).", "r²SCAN single point at another spin, in VASP, in the small cell (96 atoms): 616 s on 16 vCPUs (AMD EPYC)."]}